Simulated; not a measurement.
{"formula": "Cm6IrCl11", "space_group": "C2/m", "property": "magnetic ground state among collinear orders", "method": {"name": "r²SCAN+rVV10", "program": "dft", "known_error": "On compounds of Ce, Yb and the actinides in our tests, it told rightly whether a magnet has a net moment or is an antiferromagnet in 29 of 41, and gave moments to 30 of 43 that have no magnetic order."}, "notes": ["The moments are spins alone, and a site's is that within a sphere whose radius is about 0.4 of its atom's shortest bond.", "A label such as Cm1 counts that element's sites, in the structure's order.", "The values with spin–orbit coupling rest on a further run, with no atom moved and the spins started along c. All the others leave it out.", "Nearly all the compounds of Cm from which the hull is built are copies of like elements' compounds, so a missing competing phase is likelier than usual."], "caution": "Some of these results are doubtful; see the notes after them.", "values": {"magnetic_order": "antiferromagnetic", "kind_of_order_is_decided_in_this_method": true, "net_moment_μB_per_formula_unit": 0.0, "site_moments_μB": {"Cm1": [6.52, -6.52], "Cm2": [6.73, -6.73]}, "with_spin_orbit": {"sizes_of_spin_moments_μB": {"Cm": {"from": 6.35, "to": 6.57}}}, "without_it_on_the_same_k_points": {"sizes_of_spin_moments_μB": {"Cm": {"from": 6.52, "to": 6.73}}}, "list_of_orders": [{"order": "the ground state's order (spins opposed in none of the Cm2–Cm2 pairs at 3.85 Å, none of the Cm1–Cm2 pairs at 3.89 Å, all at 3.91 Å, all at 4.37 Å, none of the Cm2–Cm2 pairs at 5.66 Å, none of the Cm1–Cm1 pairs at 5.68 Å and none of the Cm2–Cm2 pairs at 6.04 Å)", "energy_meV_per_magnetic_atom": -14.7}, {"order": "spins opposed in all of the Cm2–Cm2 pairs at 3.85 Å, half of the Cm1–Cm2 pairs at 3.89 Å, half at 3.91 Å, half at 4.37 Å, none of the Cm2–Cm2 pairs at 5.66 Å, all of the Cm1–Cm1 pairs at 5.68 Å and none of the Cm2–Cm2 pairs at 6.04 Å", "energy_meV_per_magnetic_atom": -14.5}, {"order": "spins opposed in none of the Cm2–Cm2 pairs at 3.85 Å, all of the Cm1–Cm2 pairs at 3.89 Å, all at 3.91 Å, all at 4.37 Å, none of the Cm2–Cm2 pairs at 5.66 Å, none of the Cm1–Cm1 pairs at 5.68 Å and none of the Cm2–Cm2 pairs at 6.04 Å", "energy_meV_per_magnetic_atom": -13.9}, {"order": "spins opposed in none of the Cm2–Cm2 pairs at 3.85 Å, none of the Cm1–Cm2 pairs at 3.89 Å, all at 3.91 Å, none at 4.37 Å, none of the Cm2–Cm2 pairs at 5.66 Å, all of the Cm1–Cm1 pairs at 5.68 Å and all of the Cm2–Cm2 pairs at 6.04 Å", "energy_meV_per_magnetic_atom": -11.4}, {"order": "parallel spins", "energy_meV_per_magnetic_atom": 0}]}, "structure": {"cell": {"a": 10.248, "b": 12.466, "c": 7.204, "beta": 94.73}, "sites": [["Cm", "4i", 0.1949, 0, 0.2424], ["Cm", "8j", 0.1377, 0.1541, 0.7736], ["Ir", "2a", 0, 0, 0], ["Cl", "2c", 0, 0, 0.5], ["Cl", "4i", 0.3109, 0, 0.6305], ["Cl", "8j", 0.1225, 0.2196, 0.3625], ["Cl", "8j", 0.1499, 0.3576, 0.9402]], "relaxed_in": "r²SCAN+rVV10", "starting_structure": "a guess, made by putting other elements into another crystal's structure, with its cell estimated from like compounds, by learned potentials and a fit to DFT's volumes"}, "ground_state": {"method": "r²SCAN+rVV10", "program": "dft", "energy_above_hull_meV_per_atom": 18}, "notes_on_the_results": {"notes": ["By their coarse meshes of k-points, the list's energies can be several meV off.", "Spins are parallel out to 3.89 Å, and opposed in all of the Cm1–Cm2 pairs at 3.91 Å and in all at 4.36 Å. The pairs that Cl bridges at over 140° are Cm–Cl–Cm at 5.67 Å (180°) and 6.04 Å (180°), all parallel.", "This is the lowest state found from 27 collinear starts. The list's distances and energies, per Cm, are from rougher runs with fewer k-points, on the structure relaxed from parallel spins. With the two compared states relaxed and with the full k-points, this state lies 15.0 meV per Cm below parallel spins. In rougher runs, whose k-points may differ, another magnetic order lies only 0.8 meV per Cm above the one that is given, and has a gap in r²SCAN+rVV10 that is about 0.3 eV narrower. The list leaves out further states, from −13.9 up.", "The ground state's band edges weren't searched for again with spin–orbit coupling, so its gap with that may be too wide.", "At its size, the gap in r²SCAN+rVV10 is typically 20 to 40% too narrow, by our tests, and can be under half the real one."]}}